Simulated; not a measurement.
{"property": "nucleation of a metal on a surface: a small cluster, flat against heaped", "metal": "Re", "atoms": 3, "substrate": "Cu(100)", "series": ["Re clusters on Cu(100), by the number of atoms", "Clusters of 3 atoms on Cu(100), by the metal", "Clusters of 3 Re atoms, by the substrate"], "slab": "The slab was cut from the bulk crystal, and its lowest 32 atoms are held. Its cell has 80 atoms.", "method": "Plane-wave PAW DFT, with a dipole correction, a 3×3 k-mesh and 0.15 eV of Gaussian smearing, from which the energies are extrapolated to none. r²SCAN+rVV10 (cutoff 450 eV) chose the structures. RPBE (420 eV) and PBEsol (420 eV) relaxed those again wherever they give a value, with no wider search. Each of these has its own lattice constant. In the DFT code each final energy had a search for lower electronic states with collinear spins, which doesn't try every magnetic order. There is no spin–orbit, zero-point or thermal term, and no vibrations were calculated. The free atom is in each method's lowest state, which needn't be the real atom's.", "search": "The learned potentials PET-MAD-S v1.6.0 and PET-OMat-S v1.0.0 (with D3) relaxed 200 random, grown and altered starts, and any that split or came within 4.3 Å of its periodic image was dropped. r²SCAN+rVV10 at 450 eV on a 2×2 k-mesh shifted off Γ began to relax 4 of their low structures, and went on with 4, of which 3 had the full settings. A potential also chose some of the relaxations' steps, but every structure here ends on DFT's own forces (at most 0.06 eV/Å, or 0.08 in the other relaxed methods).", "definitions": "A cluster is heaped if an atom sits on top of others, or stands over 1.2 Å above one and clearly further from the slab, so an upright one counts. Any other is called flat, and can be tilted, puckered or even three-dimensional. Either may be a saddle. One under which a bond of the slab has parted counts apart, as reacted. Reactions, alloying and defects weren't searched for. But for their difference, the energies are of the lower of flat and heaped, and a positive binding is a gain.", "known_errors": "This method missed our own marks against measurements. In r²SCAN+rVV10, dimers' binding on metals had a median error of 47% (0.09 eV; always guessing the measured median gives 34%), too strong in 6 of 14, with the right sign in 10 of 11 changes over 0.1 eV. Lone atoms' binding, nearly all on metals, had a median error of 26% (0.53 eV; always guessing the measured median gives 15%), too strong in 21 of 26, with the right sign in 48 of 62 changes over 0.1 eV. Whether the flat cluster of six is the lower gave the observed wetting in 50 of 59 pairs, and wrongly said 'wets' in 9 and 'does not wet' in 0, while guessing that metals alone are wetted gets 50. No nitride, silica or passivated face was among these. A search of twice the effort from another seed, on 25 random pairs of this sort, ended over 0.1 eV lower for 8 of 129 structures and as much higher for 1 (by at most 1.2 eV, or 11% of that one's binding against free atoms). It found 6 forms that the first hadn't, and missed 3. With a denser mesh (and a metal one layer thicker) or a wider sheet, the binding per atom of 12 clusters of four against free atoms moved by at most 0.09 eV (2%). Heaped less flat moved by at most 0.11 eV (10% of its mean size), but for one case whose new search missed the lowest heap, by 2.0 eV.", "energies_eV": {"heaped less flat, for the whole cluster (positive if flat is lower)": {"r²SCAN+rVV10": 1.12, "RPBE": 0.61, "PBEsol": 0.98}, "binding per atom, against lone adatoms": {"r²SCAN+rVV10": 1.53, "RPBE": 1.63, "PBEsol": 1.88}, "binding of the last atom, against a lone adatom": {"r²SCAN+rVV10": 2.1, "RPBE": 2.18, "PBEsol": 2.47}, "energy per atom over the bulk metal": {"r²SCAN+rVV10": 2.86, "RPBE": 2.73, "PBEsol": 2.95}, "binding per atom, against free atoms": {"r²SCAN+rVV10": 5.1, "RPBE": 4.31, "PBEsol": 5.83}}, "agreement_on_the_sign": {"heaped less flat, for the whole cluster (positive if flat is lower)": "all 3 methods agree", "binding per atom, against lone adatoms": "all 3 methods agree"}, "structures_in_r²SCAN+rVV10": {"surface_cell_ang": [[10.07, 0.0], [0.0, 10.07]], "flat": {"shape": "planar", "raised_atoms": 0, "distances_between_neighbours_ang": [2.28, 2.28, 3.07], "each_atom's_nearest_in_the_slab_ang": ["Cu 2.58, Cu 2.58, Cu 2.60, Cu 2.65", "Cu 2.49, Cu 2.54, Cu 2.55, Cu 2.62", "Cu 2.49, Cu 2.54, Cu 2.55, Cu 2.62"], "heights_over_the_clean_slab's_highest_atom_but_H_ang": [1.81, 1.78, 1.78], "largest_move_of_a_slab_atom_but_H_ang": 0.19, "bader_charge_e": 0.1, "atoms'_Hirshfeld_moments_muB": [-0.9, 1.7, 1.7], "moment_of_the_cell_muB": 2.9, "work_function_eV": 4.51, "binding_within_the_cluster_lifted_off_and_frozen_eV": 6.39, "binding_of_that_frozen_cluster_to_the_slab_eV": 8.9, "distance_to_its_periodic_image_ang": 7.8, "atoms_from_its_middle_ang": ["Re -0.80 0.80 0.02", "Re -0.69 -1.48 -0.01", "Re 1.48 0.69 -0.01"], "nearest_slab_atoms_ang": ["Cu 0.44 -0.44 -1.97", "Cu 0.42 -2.92 -1.78", "Cu 2.92 -0.42 -1.78", "Cu 0.43 2.26 -1.72", "Cu -2.26 -0.42 -1.72", "Cu -2.13 2.13 -1.77", "Cu -2.11 -2.92 -1.68", "Cu 2.92 2.11 -1.68"]}, "heaped": {"shape": "planar", "raised_atoms": 1, "distances_between_neighbours_ang": [2.28, 2.28, 2.48], "each_atom's_nearest_in_the_slab_ang": ["Cu 2.48, Cu 2.48, Cu 2.50, Cu 2.50", "Cu 2.48, Cu 2.48, Cu 2.50, Cu 2.50", "Cu 3.80"], "heights_over_the_clean_slab's_highest_atom_but_H_ang": [1.64, 1.64, 3.55], "largest_move_of_a_slab_atom_but_H_ang": 0.23, "bader_charge_e": 0.26, "atoms'_Hirshfeld_moments_muB": [1.0, 1.0, -1.3], "moment_of_the_cell_muB": 1.0, "work_function_eV": 4.1, "binding_within_the_cluster_lifted_off_and_frozen_eV": 6.51, "binding_of_that_frozen_cluster_to_the_slab_eV": 7.65, "distance_to_its_periodic_image_ang": 7.6, "atoms_from_its_middle_ang": ["Re 0.00 1.24 -0.64", "Re 0.00 -1.24 -0.64", "Re 0.01 0.00 1.28"], "nearest_slab_atoms_ang": ["Cu 1.33 2.59 -2.23", "Cu 1.33 -2.59 -2.23", "Cu -1.34 2.59 -2.23", "Cu -1.34 -2.59 -2.23", "Cu 1.48 0.00 -2.22", "Cu -1.49 0.00 -2.22", "Cu 0.00 1.24 -3.93", "Cu 0.00 -1.24 -3.93"]}}, "lone_adatom": {"binding_against_the_free_atom_eV": {"r²SCAN+rVV10": 3.56, "RPBE": 2.68, "PBEsol": 3.95}, "in_r²SCAN+rVV10": {"each_atom's_nearest_in_the_slab_ang": ["Cu 2.48, Cu 2.49, Cu 2.49, Cu 2.49"], "heights_over_the_clean_slab's_highest_atom_but_H_ang": [1.73], "largest_move_of_a_slab_atom_but_H_ang": 0.07, "bader_charge_e": 0.06, "atoms'_Hirshfeld_moments_muB": [3.6], "moment_of_the_cell_muB": 4.1, "work_function_eV": 4.42}}, "free_atom's_unpaired_electrons": {"r²SCAN+rVV10": 5.0, "RPBE": 5.0, "PBEsol": 5.0}, "bulk_metal_cohesive_energy_eV": {"r²SCAN+rVV10": 7.96, "RPBE": 7.04, "PBEsol": 8.79}, "clean_slab_in_r²SCAN+rVV10": {"work_function_eV": 4.6}, "other_runs": "Those of the lone adatom, the clean slab and the other references are in this pair's record of two atoms, and each smaller cluster's in its own.", "run_times": ["search for a cluster's structures on the learned potential PET-MAD-S v1.6.0 (83 atoms): 323 s on 8 vCPUs (Intel Xeon).", "search for a cluster's structures on the learned potential PET-OMat-S v1.0.0 (83 atoms): 321 s on 8 vCPUs (AMD EPYC).", "r²SCAN+rVV10 points of a first look at a cluster (first steps chosen on PET-MAD-S v1.6.0, corrected to them), in the DFT code, 3 runs (83 atoms): 23 to 24 s each on one H100.", "r²SCAN+rVV10 points of a first look at a cluster (first steps chosen on PET-OMat-S v1.0.0, corrected to them), in the DFT code (83 atoms): 22 s on one H100.", "r²SCAN+rVV10 points that relax a cluster (first steps chosen on PET-MAD-S v1.6.0, corrected to them), in the DFT code, 2 runs (83 atoms): 18 to 32 s each on one H100.", "r²SCAN+rVV10 points that relax a cluster (first steps chosen on PET-OMat-S v1.0.0, corrected to them), in the DFT code (83 atoms): 25 s on one H100.", "r²SCAN+rVV10 points that relax a cluster, with the search for lower states (first steps chosen on PET-OMat-S v1.0.0, corrected to them), in the DFT code (83 atoms): 53 s on one H100.", "r²SCAN+rVV10 points that relax a cluster, with the search for lower states (first steps chosen on PET-MAD-S v1.6.0, corrected to them), in the DFT code, 2 runs (83 atoms): 60 to 109 s each on one H100.", "RPBE points that relax a cluster, with the search for lower states (first steps chosen on PET-OMat-S v1.0.0, corrected to them), in the DFT code (83 atoms): 44 s on one H100.", "PBEsol points that relax a cluster, with the search for lower states (first steps chosen on PET-OMat-S v1.0.0, corrected to them), in the DFT code (83 atoms): 50 s on one H100.", "r²SCAN+rVV10 single points of a cluster lifted off its slab, with the search for lower states, in the DFT code, 2 runs (3 atoms): 14 to 16 s each on one H100.", "RPBE points that relax a cluster, with the search for lower states (first steps chosen on PET-MAD-S v1.6.0, corrected to them), in the DFT code (83 atoms): 72 s on one H100.", "PBEsol points that relax a cluster, with the search for lower states (first steps chosen on PET-MAD-S v1.6.0, corrected to them), in the DFT code (83 atoms): 48 s on one H100."]}